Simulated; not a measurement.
{"formula": "Ca6Cu2Si7", "space_group": "C2/m", "property": "plasma frequency and Fermi velocity", "method": {"name": "r²SCAN", "program": "The DFT code and BoltzTraP2 26.3.1", "known_error": "In our tests on 28 metals, its plasma frequencies missed the measured ones by 13% in the median and were mostly too high, most of all in the magnets Fe and FeSn, at 1.7 and 2.6 times the measured."}, "notes": ["BoltzTraP2 interpolated the bands from 3818 irreducible k-points. The sums over the Fermi surface are at 300 K, without spin–orbit coupling. The plasma frequency is Drude's, unscreened. All electrons are taken to have one mean free path λ, which isn't calculated. Correlations that make electrons heavier are left out."], "values": {"plasma_frequency_eV": 3.31, "rms_fermi_velocity_1e5_m_per_s": 5.41, "resistivity_times_mean_free_path_1e-16_ohm_m2": 27.2, "lowest_plasma_frequency_eV": 0.94, "highest_plasma_frequency_eV": 4.28, "resistivity_times_mean_free_path_along_best_axis_1e-16_ohm_m2": 15.1, "resistivity_times_mean_free_path_along_worst_axis_1e-16_ohm_m2": 210}, "structure": {"cell": {"a": 13.048, "b": 4.265, "c": 11.291, "beta": 91.58}, "sites": [["Ca", "4i", 0.1939, 0, 0.796], ["Ca", "4i", 0.3608, 0, 0.492], ["Ca", "4i", 0.4698, 0, 0.7971], ["Cu", "4i", 0.1658, 0, 0.1005], ["Si", "2a", 0, 0, 0], ["Si", "4i", 0, 0, 0.6071], ["Si", "4i", 0.1703, 0, 0.3201], ["Si", "4i", 0.3425, 0, 0.0167]], "relaxed_in": "r²SCAN", "starting_structure": "a guess, made by putting other elements into another crystal's structure, and relaxing or resizing it with learned potentials"}, "ground_state": {"method": "r²SCAN", "program": "dft", "energy_above_hull_meV_per_atom": 99, "magnetic_order": "none"}, "notes_on_the_results": {"notes": ["The plasma frequency is 4.28 eV along b, 3.70 along a and 0.94 along c, with a root mean square of 3.31. On their own k-mesh, these sums have 0.30 states per eV and atom at the Fermi level.", "The resistivity times λ is 15.1 × 10⁻¹⁶ Ω m² along b, 25.3 along a and 210 along c, with a harmonic mean of 27.2."]}, "run_times": {"this_property": ["r²SCAN single point with band energies, 11 runs (15 atoms, 162 k-points): from 11 s (bands at 85 k-points) to 3.0 min (bands at 1,272 k-points) on 16 vCPUs, summing to 7.3 min.", "BoltzTraP2, band interpolation and Boltzmann transport, 4 runs (15 atoms, 6 bands): from 3 s (85 irreducible k-points) to 9 s (1,385 irreducible k-points) on 4 vCPUs (Intel Xeon), summing to 22 s.", "BoltzTraP2, band interpolation and Boltzmann transport (15 atoms, 6 bands, 3,818 irreducible k-points): 99 s on 32 vCPUs (AMD EPYC).", "Together these used 2.9 vCPU-hours."]}}